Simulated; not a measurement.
{"reaction": "MoOF4 + (CH3)2NNH2 → MoO(CH3N(CH3)NH)F3 + HF", "what": "Protolysis in the gas: the CH3N(CH3)NH of (CH3)2NNH2 takes the place of F on Mo, and that leaves with its H.", "about": "One reaction of two uncharged molecules in the gas. The first is a precursor for atomic layer or chemical vapour deposition, a fragment of one or the product of its earlier exchanges, and the other a co-reactant, etchant, by-product or radical that it may meet. Such reactions run where doses overlap, and are only analogues of those on a surface. The reaction was listed by rule, so the same pair may react faster in another way, and its molecules may never have been made. Each is taken as a monomer, though some, such as BH3 and many of Al's, dimerise. Formulas show which atoms are joined, and no multiple bonds.", "method": {"program": "PySCF 2.15.1, in Gaussian basis sets with density fitting. Elements beyond Kr have scalar-relativistic core potentials, and lighter ones no relativity.", "search": "The learned potential OrbMol-v2 searched each molecule's shapes, conformers and spins. It sought the path from random guesses with the bonds half made, and by drawing the free molecules together, and followed each saddle down on both sides. Isomers of one complex are taken to interconvert freely.", "structures": "The lowest few forms of each molecule and the lowest path's saddles were relaxed in ωB97X-D3(BJ), in def2-TZVP with def2-SVP on C and H. So were that path's intermediates, and the reactants' complex and the deepest one where the potential binds them by over 34 kJ/mol, in one whole spin. That functional also gave the harmonic vibrations (by finite differences), the dipoles, the Mayer bond orders and the Hirshfeld charges, whose free atoms are spherical, spin-restricted Hartree–Fock ones.", "energies": "Single points on those structures in def2-TZVPD, with no counterpoise correction. ωB97M-V is the main method, and each molecule has the spin that is lowest in it. Open shells are unrestricted, and so is a singlet saddle, pair's complex or molecule with a partly filled d shell, where ωB97X-D3(BJ) finds that lower. Those states were tested for stability only in that functional, from which the others start. The d⁰ molecules of Cr, Ru and Os were tested too, unless a doubt says otherwise, but are taken as open shells only where all four functionals prefer that by 8 kJ/mol or more, since exact exchange favours it. Other singlet molecules are restricted and untested. r²SCAN has no exact exchange, and usually puts barriers too low. Spin–orbit coupling is left out, but for the levels of free O, OH and halogen atoms, which are from separate first-order PBE0 runs in our DFT code.", "CCSD(T)": "On restricted Hartree–Fock orbitals with a frozen core, in def2-TZVPP, plus MP2's change on going to def2-QZVPP. It isn't extrapolated to a complete basis. Transition metals' outer s and p shells, and the d shells of Ga to Br and In to I, are correlated in these valence bases with no counterpoise correction, which overbinds their saddles and complexes (by up to 26 kJ/mol, or 39%, in a few tests in MP2).", "thermal_terms": "Ideal gases at 1 bar, of rigid rotors with unscaled harmonic vibrations, each in one conformer. The entropy of modes under about 100 cm⁻¹ is damped by Grimme's formula. All the methods share these terms.", "rates": "Transition-state theory from the free reactants over each saddle, with Eckart's tunnelling. That is in series with their meeting, as hard spheres 5 Å across, and with the products' parting, by detailed balance with such a meeting (or for a single product, with its falling apart at kT/h). They're forward rates, in the limit of high pressure, with any complex in a steady state. An error of 10 kJ/mol changes one eightfold at 300 °C. The shared entropies' error can be tenfold too, and isn't in the spread."}, "known_errors": ["Against measurements on small molecules, ωB97M-V missed three of our five marks. Its reaction enthalpies are off by 7 kJ/mol on average (8%) in 27 cases with no transition metal, which passed, and by 20 (24%) in 14 with one, which missed. Its 16 rates of abstraction are off threefold on average, which passed. Its 12 other rates are off twentyfold, and their changes between like cases by 106%, which missed. The worst are its only two of transition metals: Ti(NMe2)4 with NH3 is ten million times too slow, for no known reason, and Fe(CO)4 with H2, which changes spin, 20,000 times too fast. Its 20 activation energies are off by 7 kJ/mol (42%), which missed. In that order CCSD(T), which lacks that Ti case, is off by 6%, 16%, elevenfold, eightfold and 21%. Four more cases have no calculated rate. Nearly all the rates are of silanes and germanes, and none is of Mo, W, Ru, Rh or Ir, nor of an exchange between centres, a silylation, an addition to an oxo or a transfer of O.", "In 47 random cases with a rate, most of them small, a separate search from other random starts gave one over ten times higher in 1 (2%), by 300,000 times, and over ten times lower in 2.", "DFT refines only the potential's lowest saddle for a stage, unless that fails. "], "molecules": {"MoOF4": {"spin": "singlet", "reacting_bonds": ["Mo–F 1.84 Å, order 0.90"], "charges_e": ["Mo +1.13"], "dipole_D": 0.24, "symmetry_number": 4}, "(CH3)2NNH2": {"spin": "singlet", "reacting_bonds": ["H–N 1.01 Å, order 0.99"], "dipole_D": 1.7, "symmetry_number": 1}, "MoO(CH3N(CH3)NH)F3": {"spin": "singlet", "reacting_bonds": ["Mo–N 1.97 Å, order 1.00; summed over that group's 2 donor atoms, 1.48"], "charges_e": ["Mo +0.95"], "dipole_D": 8.07, "symmetry_number": 1}, "HF": {"spin": "singlet", "reacting_bonds": ["H–F 0.93 Å, order 0.97"], "dipole_D": 1.9, "symmetry_number": 1}}, "reaction_enthalpy_at_298_K_kJ_mol": {"ωB97M-V": -24.5, "PW6B95-D3(BJ)": -35.1, "PBE0-D3(BJ)": -31.3, "r²SCAN-D4": -19.4, "CCSD(T)": -47.8, "range": "28.4 kJ/mol, 90% of their mean size", "signs": "agree"}, "of_which_zero_point_kJ_mol": -4.6, "reaction_entropy_at_298_K_J_mol_K": -36.7, "ωB97M-V_reaction_free_energy_at_1_bar_kJ_mol": {"100 °C": -10.7, "200 °C": -7.1, "300 °C": -3.7, "400 °C": -0.5}, "paths": [{"whole_spin": "singlet", "tries": 192, "path": "The lowest found. A lower one may exist.", "stages": [{"saddle_between": "the reactants' complex and the products' complex, by descents on the potential, whose saddle is like this one", "imaginary_mode_cm-1": "816i", "enthalpy_over_the_free_reactants_at_298_K_kJ_mol": {"ωB97M-V": -27.1, "PW6B95-D3(BJ)": -31.8, "PBE0-D3(BJ)": -31.2, "r²SCAN-D4": -37.5, "CCSD(T)": -44.7, "range": "17.6 kJ/mol, 51% of their mean size", "signs": "agree"}, "of_which_zero_point_kJ_mol": -1.9, "entropy_at_298_K_J_mol_K": -192.9, "parting": ["Mo–F 2.27 Å, order 0.36", "H–N 1.24 Å, order 0.47"], "forming": ["Mo–N 2.11 Å, order 0.70; summed over that group's 2 donor atoms, 1.18", "H–F 1.19 Å, order 0.46"], "charge_on_the_first_reactants_atoms_e": -0.42, "structure_Å": "Mo 0.00 0.00 0.00; F 0.42 0.02 1.85; F -0.36 0.81 -1.66; F 1.76 1.43 -0.02; F -1.24 1.25 0.57; O -0.88 -1.39 -0.02; C 2.14 -0.30 -2.37; H 2.27 0.74 -2.07; H 1.50 -0.34 -3.26; H 3.11 -0.77 -2.57; N 1.45 -1.04 -1.30; C 1.20 -2.44 -1.65; H 2.15 -2.93 -1.92; H 0.72 -2.96 -0.81; H 0.51 -2.46 -2.51; N 1.93 -0.84 0.00; H 2.23 0.35 0.12; H 2.20 -1.67 0.52"}], "lowest_complexes_found": [{"what": "the reactants' complex", "enthalpy_over_the_free_reactants_at_298_K_kJ_mol": {"ωB97M-V": -98.2, "PW6B95-D3(BJ)": -92.9, "PBE0-D3(BJ)": -89.1, "r²SCAN-D4": -94.7, "range": "9.1 kJ/mol, 10% of their mean size", "signs": "agree"}, "entropy_at_298_K_J_mol_K": -174.6, "parting": ["Mo–F 1.86 Å, order 0.84", "H–N 1.01 Å, order 0.98"], "forming": ["Mo–N 2.49 Å, order 0.31", "H–F 2.11 Å, order 0.00"], "charge_on_the_first_reactants_atoms_e": -0.14}]}], "rates": {"°C": [100, 200, 300, 400], "log10_rate_constant_cm3_per_molecule_and_s": {"ωB97M-V": [-12.7, -13.3, -13.6, -13.8], "PW6B95-D3(BJ)": [-12.0, -12.8, -13.2, -13.5], "PBE0-D3(BJ)": [-12.1, -12.8, -13.3, -13.5], "r²SCAN-D4": [-11.2, -12.1, -12.7, -13.0], "CCSD(T)": [-10.3, -11.4, -12.0, -12.5], "range": [2.4, 1.9, 1.6, 1.3]}, "ωB97M-V_log10_chance_per_collision": [-3.2, -3.9, -4.2, -4.5], "ωB97M-V_limited_at_300_°C_by": "a saddle", "ωB97M-V_tunnelling_factor_at_the_highest_saddle": [1.0, 1.0, 1.0, 1.0]}, "doubts": ["Some of these results are doubtful; see the notes after them."], "notes_on_the_results": {"doubts": ["Its highest saddle lies below the free reactants in electronic energy, where transition-state theory overstates the rate. No barrier was sought on the way into the complex before it."]}, "run_times": ["search over shapes, conformers and spins, with the learned potential OrbMol-v2, 4 runs (2 to 16 atoms): 12 to 82 s each on 4 vCPUs (AMD EPYC, Intel Xeon).", "ωB97X-D3(BJ) relaxations and vibrations, and single points in four functionals, in PySCF, 2 runs (6 to 16 atoms): 175 to 1,979 s each on 8 vCPUs (AMD EPYC).", "ωB97X-D3(BJ) relaxations and vibrations, and single points in four functionals, in PySCF, 2 runs (2 to 12 atoms): 10 to 291 s each on 4 vCPUs (AMD EPYC).", "search for a reaction's path, with the learned potential OrbMol-v2, 2 runs (18 atoms): 496 to 568 s each on 16 vCPUs (AMD EPYC, Intel Xeon).", "ωB97X-D3(BJ) saddle search and vibrations, and single points in four functionals, in PySCF (18 atoms): 666 s on 16 vCPUs (AMD EPYC).", "ωB97X-D3(BJ) relaxation of a complex, its vibrations, and single points in four functionals, in PySCF (18 atoms): 1,070 s on 16 vCPUs (AMD EPYC).", "CCSD(T) in a triple-zeta basis, and MP2 in that and a quadruple-zeta one, in PySCF, 2 runs (16 to 18 atoms): 5,656 to 6,600 s each on 32 vCPUs (AMD EPYC).", "CCSD(T) in a triple-zeta basis, and MP2 in that and a quadruple-zeta one, in PySCF, 2 runs (6 to 12 atoms): 357 to 485 s each on 8 vCPUs (AMD EPYC).", "CCSD(T) in a triple-zeta basis, and MP2 in that and a quadruple-zeta one, in PySCF (2 atoms): 4 s on 4 vCPUs (AMD EPYC)."]}